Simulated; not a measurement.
{"material": "Fmmm Cs₂P₃(111) on P6₃22 BaAl₂O₄(0001)", "family": "junctions of semiconductors and insulators", "design": {"substrate": "BaAl2O4", "film": "Cs2P3", "fit": 1}, "method": "One abrupt interface between two stoichiometric slabs in vacuum, at 0 K, with the film strained to the substrate. Indices are on the axes of each space group's standard setting. Each crystal was relaxed beforehand in r²SCAN+rVV10 in VASP. The learned potential PET-MAD ranked its faces and endings, and with D3 chose the arrangement, and but for magnetic metals and some other magnets set the film's thinning and inner displacements and each slab's far face, which DFT holds as they are. r²SCAN+rVV10 in our DFT code (PAW, 480 eV, dipole correction) relaxed up to 6 Å on each side of the interface, and the same atoms of each slab alone, for up to three pairs of endings. The values are those of the pair with the highest work of separation less the cost of its two cuts, which is the potential's less what the bare slabs gain in DFT. Band edges are those of the unstrained bulk crystals in HSE06, plus any spin–orbit shift from r²SCAN in VASP, lined up by the atoms' potentials in each slab's middle, and followed to the interface along any field there.", "check_against_measurements": {"summary": "The valence offsets were compared with published measurements on 103 pairs, whatever face was measured, and the conduction offsets on 40, many of them derived from measured gaps. They were 0.91 and 0.93 eV off (root mean square). Half of the valence offsets were within 0.38 eV, but 19 missed by over 1 eV, and the worst by 3.9 eV. Sorted afterwards, those with a face that is said to be made neutral by a partly filled plane, or with a warning of a field, did no better than predicting no change, and those with a gap of over 6 eV were about 1.2 eV off. The work and the dipole are unchecked. About a fifth of the library was added after this comparison: most of its magnets, ordered alloys and semimetals, every crystal of over 24 atoms, and those with Pr, Nd or a noble gas.", "properties": {"valence offset": {"bar": "missed, with a mean error in a change of 0.92 eV, against a bar of 0.35 and 1.76 for predicting no change", "least_change_taken_as_resolved": "0.95 eV"}, "conduction offset": {"bar": "missed, with a mean error in a change of 0.70 eV, against a bar of 0.35 and 1.42 for predicting no change", "least_change_taken_as_resolved": "0.95 eV"}}}, "known_limit": "Our DFT code often warns that a k-mesh, which is shifted off Γ, lacks the crystal's symmetry. For 107 bulk crystals with that warning, the HSE06 gaps were within 0.1 eV of VASP's. Its effect on the slabs is untested.", "warnings": ["Nothing tests how far the two crystals would react in time, or whether this interface could be grown. Other faces, endings or oxygen contents can give very different values."], "caution": "Some of these results are doubtful; see the notes after them.", "substrate": {"formula": "BaAl2O4", "space_group": "P6_322", "lattice_lengths_A": [5.183, 5.183, 8.867], "face": "(0001)", "cells_in_the_ending": 1, "outer_planes_before_relaxing": "Al, O₃ at 0.5 Å, Al at 1.0 Å, BaO at 2.7 Å", "on_the_relaxed_bare_face": "each element's outermost atom lies at a depth of 0.0 Å for Al, 0.2 Å for O and 2.4 Å for Ba", "hse06_gap_eV": 5.63, "r2scan_rvv10_gap_without_spin_orbit_coupling_eV": 4.43, "spin_orbit_coupling_included": true, "bare_ionisation_energy_eV": 7.17, "bare_electron_affinity_eV": 1.54}, "film": {"formula": "Cs2P3", "space_group": "Fmmm", "lattice_lengths_A": [9.42, 9.976, 14.971], "face": "(111)", "cells_in_the_ending": 1, "outer_planes_before_relaxing": "Cs₂P, P₂ at 1.0 Å, P₂ at 2.6 Å", "on_the_relaxed_bare_face": "each element's outermost atom lies at a depth of 0.0 Å for Cs and 0.1 Å for P", "note": "The lattice lengths are the unstrained crystal's, and the bare levels the strained film's.", "hse06_gap_eV": 1.39, "r2scan_rvv10_gap_without_spin_orbit_coupling_eV": 1.02, "spin_orbit_coupling_included": true, "bare_ionisation_energy_eV": 2.73, "bare_electron_affinity_eV": 1.34}, "fit": "2 cells of Cs₂P₃(111) on 5 of BaAl₂O₄(0001), with [10-1] along [1-100], in 116.3 Å² and 255 atoms; the film is strained by +3.9% and −0.8% in the plane and −0.7% along its normal", "values": {"valence_offset_eV": 3.38, "conduction_offset_eV": -0.87, "work_of_separation_J_per_m2": 0.62, "shortest_distance_across_A": 2.47, "interface_dipole_eV": -1.07, "alignment": "straddling (type I), with the lower conduction edge in Cs₂P₃ and the higher valence edge in Cs₂P₃"}, "standard_errors": {}, "definitions": {"valence_offset_eV": "The film's valence edge less the substrate's.", "conduction_offset_eV": "The film's conduction edge less the substrate's.", "work_of_separation_J_per_m2": "The energy to part the interface into two relaxed slabs, with the film still strained.", "shortest_distance_across_A": "The shortest distance between an atom of the substrate and one of the film.", "interface_dipole_eV": "How far joining raises the film's levels against the substrate's, from where a common vacuum level puts them."}, "search": ["the learned potential PET-MAD, with D3's dispersion, relaxed 64 placings of 2 pairs of endings, and has a work of separation of 0.70 J/m² for this one", "BaAl₂O₄ ends, before relaxing and in one cell of its face, in Al, O₃ at 0.5 Å, Al at 1.0 Å, BaO at 2.7 Å", "Cs₂P₃ ends, before relaxing and in one cell of its face, in Cs₂P, P₂ at 1.0 Å, P₂ at 2.6 Å"], "other_endings": ["in the same DFT with BaAl₂O₄ ending in BaO, Al at 1.7 Å, O₃ at 2.2 Å, Al at 2.7 Å, which ranks 0.26 J/m² behind: valence offset +3.55 eV, conduction offset −0.69 eV, dipole +0.24 eV and work of separation 0.35 J/m², with a bare ionisation energy of 6.04 eV for BaAl₂O₄ and Cs–O nearest across (its joined cell's furthest atom, of O, moved 0.91 Å)"], "bonding": "shortest distance across 2.47 Å (P–Al, the film's atom first); contacts within 1.17 times their covalent radii and 0.7 Å of both atoms' shortest: P–Al 2.6 per nm² at 2.47–2.62 Å, Cs–O 12.0 per nm² at 2.84–3.61 Å, Cs–Al 1.7 per nm² at 3.44–3.46 Å", "structure": {"cell_A": [[0.0, 8.978, 0.0], [-12.959, -4.489, 0.0], [0.0, 0.0, 60.48]], "symbols": "Ba O Al O O O Al Ba O Al O O O Al Ba O Al O O O Al Ba O Al O O O Al Ba O Al O O O Al Ba O Al O O O Al Ba O Al O O O Al Ba O Al O O O Al Ba O Al O O O Al Ba O Al O O O Al Ba O Al O O O Al Ba O Al O O O Al Ba O Al O O O Al Ba O Al O O O Al Ba O Al O O O Al Ba O Al O O O Al Ba O Al O O O Al Ba O Al O O O Al Ba O Al O O O Al Ba O Al O O O Al Ba O Al O O O Al Ba O Al O O O Al Ba O Al O O O Al Ba O Al O O O Al Ba O Al O O O Al Cs P Cs P P P P Cs P Cs Cs P Cs P P P P Cs P Cs Cs P Cs P P P P Cs P Cs Cs P Cs P P P P Cs P Cs Cs P Cs P P P P Cs P Cs Cs P Cs P P P P Cs P Cs Cs P Cs P P P P Cs P Cs Cs P Cs P P P P Cs P Cs", "substrate_atoms": 175, "positions_from_the_learned_potential_A": [[-10.37, -0.0, 8.03], [-7.77, 1.5, 7.77], [-7.78, 1.5, 9.5], [-12.05, 2.91, 10.08], [-9.45, 1.58, 10.08], [-9.6, 4.5, 10.09], [-10.37, 2.99, 10.56], [-10.37, 0.0, 12.3], [-10.37, 2.99, 12.3], [-10.37, 2.99, 14.04], [-11.14, 4.49, 14.52], [-11.28, 1.58, 14.52], [-8.69, 2.91, 14.52], [-7.78, 1.5, 15.0], [-10.37, -0.0, 16.74], [-7.78, 1.5, 16.74], [-7.78, 1.5, 18.47], [-12.05, 2.91, 18.95], [-9.46, 1.58, 18.95], [-9.6, 4.49, 18.95], [-10.37, 2.99, 19.43], [-10.37, -0.0, 21.17], [-10.37, 2.99, 21.17], [-10.37, 2.99, 22.91], [-11.14, 4.49, 23.39], [-11.28, 1.58, 23.39], [-8.69, 2.91, 23.39], [-7.78, 1.5, 23.87], [-10.39, -0.02, 25.53], [-7.75, 1.48, 25.62], [-7.8, 1.4, 27.37], [-12.09, 2.8, 28.09], [-9.5, 1.57, 27.77], [-9.79, 4.5, 27.69], [-10.41, 2.97, 27.96], [-5.19, -0.0, 8.03], [-2.58, 1.5, 7.77], [-2.59, 1.5, 9.5], [-6.87, 2.91, 10.08], [-4.27, 1.58, 10.08], [-4.42, 4.5, 10.09], [-5.18, 2.99, 10.56], [-5.18, 0.0, 12.3], [-5.18, 2.99, 12.3], [-5.18, 2.99, 14.04], [-5.95, 4.49, 14.52], [-6.09, 1.58, 14.52], [-3.5, 2.91, 14.52], [-2.59, 1.5, 15.0], [-5.18, -0.0, 16.74], [-2.59, 1.5, 16.74], [-2.59, 1.5, 18.47], [-6.86, 2.91, 18.95], [-4.27, 1.58, 18.95], [-4.41, 4.49, 18.95], [-5.18, 2.99, 19.43], [-5.18, -0.0, 21.17], [-5.18, 2.99, 21.17], [-5.18, 2.99, 22.91], [-5.95, 4.49, 23.39], [-6.09, 1.58, 23.39], [-3.5, 2.91, 23.39], [-2.59, 1.47, 23.88], [-5.22, -0.06, 25.5], [-2.57, 1.15, 25.6], [-2.63, 1.31, 27.35], [-6.93, 2.82, 27.89], [-4.35, 1.49, 27.65], [-4.52, 4.38, 27.56], [-5.26, 2.89, 27.77], [-7.78, 4.49, 8.03], [-5.18, 5.98, 7.77], [-5.18, 5.99, 9.5], [-9.46, -1.58, 10.08], [-6.86, 6.07, 10.08], [-7.01, 0.01, 10.09], [-7.78, -1.5, 10.56], [-7.78, 4.49, 12.3], [-7.77, -1.5, 12.3], [-7.78, -1.5, 14.04], [-8.54, -0.0, 14.52], [-8.69, -2.91, 14.52], [-6.09, -1.58, 14.52], [-5.18, 5.99, 15.0], [-7.78, 4.49, 16.74], [-5.18, 5.99, 16.74], [-5.18, 5.99, 18.47], [-9.46, -1.58, 18.95], [-6.86, 6.07, 18.95], [-7.01, -0.0, 18.95], [-7.78, -1.5, 19.43], [-7.78, 4.49, 21.17], [-7.78, -1.5, 21.17], [-7.78, -1.5, 22.91], [-8.54, -0.0, 23.39], [-8.69, -2.91, 23.39], [-6.09, -1.58, 23.39], [-5.18, 5.99, 23.86], [-7.85, 4.52, 25.64], [-5.09, 6.16, 25.6], [-5.2, 5.98, 27.33], [-9.43, -1.6, 27.8], [-6.89, 6.04, 27.72], [-7.04, -0.07, 27.88], [-7.77, -1.58, 28.29], [-0.0, -0.0, 8.03], [-10.36, -2.99, 7.77], [-10.37, -2.99, 9.5], [-1.69, 2.91, 10.08], [-12.04, -2.91, 10.08], [-12.19, 0.01, 10.09], [-0.0, 2.99, 10.56], [-0.0, 0.0, 12.3], [-12.96, -1.5, 12.3], [-12.96, -1.5, 14.04], [-0.77, 4.49, 14.52], [-0.91, 1.58, 14.52], [-11.28, -1.58, 14.52], [-10.37, -2.99, 15.0], [0.0, 0.0, 16.74], [-10.37, -2.99, 16.74], [-10.37, -2.99, 18.47], [-1.68, 2.91, 18.95], [-12.05, -2.91, 18.95], [-12.19, -0.0, 18.95], [-12.96, -1.5, 19.43], [0.0, 0.0, 21.17], [-12.96, -1.5, 21.17], [-12.96, -1.5, 22.91], [-0.77, 4.49, 23.39], [-0.91, 1.58, 23.39], [-11.28, -1.58, 23.39], [-10.38, -2.99, 23.88], [-0.03, 0.01, 25.49], [-10.55, -2.92, 25.63], [-10.49, -2.9, 27.39], [-1.77, 2.78, 27.56], [-12.08, -2.7, 28.13], [-12.34, -0.02, 27.58], [-0.23, 3.12, 28.18], [-2.6, 4.49, 8.03], [-12.95, 1.5, 7.77], [-0.0, 5.99, 9.5], [-4.28, 7.4, 10.08], [-1.68, 6.07, 10.08], [-1.82, 0.01, 10.09], [-2.59, 7.48, 10.56], [-2.59, 4.49, 12.3], [-2.59, 7.48, 12.3], [-2.59, 7.48, 14.04], [-3.36, -0.0, 14.52], [-3.5, 6.07, 14.52], [-0.91, 7.4, 14.52], [-0.0, 5.99, 15.0], [-2.59, 4.49, 16.74], [-0.0, 5.99, 16.74], [-0.0, 5.99, 18.47], [-4.27, 7.4, 18.95], [-1.68, 6.07, 18.95], [-1.82, -0.0, 18.95], [-2.59, 7.48, 19.43], [-2.59, 4.49, 21.17], [-2.59, 7.48, 21.17], [-2.59, 7.48, 22.91], [-3.36, -0.0, 23.39], [-3.5, 6.07, 23.39], [-0.91, 7.4, 23.39], [-12.94, 1.51, 23.85], [-2.6, 4.49, 25.55], [-12.71, 1.74, 25.56], [-0.03, 6.04, 27.25], [-4.29, 7.12, 28.26], [-1.74, 6.16, 27.4], [-2.04, -0.07, 28.24], [-2.58, 7.26, 28.4], [-2.26, 6.04, 52.71], [-5.85, 6.08, 52.52], [-2.54, 1.71, 52.22], [-5.2, 4.23, 51.67], [-5.12, -1.04, 51.74], [-3.8, 4.24, 50.04], [-3.8, -1.02, 50.04], [-0.0, 8.28, 49.34], [-3.1, 6.1, 49.21], [-0.23, 3.85, 49.03], [-3.73, 3.6, 46.47], [-0.85, 1.32, 46.34], [-3.99, -0.9, 46.21], [-0.19, 8.41, 45.57], [-0.16, 3.16, 45.46], [-5.33, 1.64, 43.9], [-5.29, 5.37, 43.79], [-1.49, 5.69, 43.15], [-4.63, 3.48, 43.02], [-1.76, 1.2, 42.89], [-5.16, 0.98, 40.28], [-2.28, 7.69, 40.16], [-5.42, 5.47, 40.02], [-1.62, 5.8, 39.38], [-1.59, 0.54, 39.27], [-0.28, 5.76, 37.71], [-0.24, 0.51, 37.6], [-2.92, 3.08, 36.97], [-6.06, 0.86, 36.84], [-3.19, 7.57, 36.7], [-0.03, 5.19, 33.78], [-3.56, 5.26, 33.75], [-0.41, 0.79, 34.01], [-3.17, 3.21, 33.33], [-2.79, 6.82, 32.47], [-2.28, 2.66, 31.47], [-1.79, 6.23, 30.63], [-4.76, 0.23, 30.29], [-1.12, 4.16, 30.49], [-5.07, 4.87, 30.56], [-8.74, -0.69, 52.71], [-12.33, -0.66, 52.52], [-9.02, 3.95, 52.22], [-11.68, -2.5, 51.67], [-11.6, 1.2, 51.74], [-10.28, -2.49, 50.04], [-10.28, 1.22, 50.04], [-6.48, 1.54, 49.34], [-9.58, -0.63, 49.21], [-6.71, 6.1, 49.03], [-10.21, -3.14, 46.47], [-7.33, 3.57, 46.34], [-10.47, 1.35, 46.21], [-6.67, 1.68, 45.57], [-6.64, 5.4, 45.46], [-11.81, 3.89, 43.9], [-11.77, -1.36, 43.79], [-7.97, -1.04, 43.15], [-11.11, -3.26, 43.02], [-8.24, 3.45, 42.89], [-11.63, 3.23, 40.28], [-8.76, 0.95, 40.16], [-11.9, -1.26, 40.02], [-8.1, -0.94, 39.38], [-8.07, 2.79, 39.27], [-6.76, -0.97, 37.71], [-6.72, 2.76, 37.6], [-9.4, 5.32, 36.97], [-12.54, 3.11, 36.84], [-9.67, 0.84, 36.7], [-6.58, -1.85, 34.19], [-10.22, -1.55, 34.07], [-6.93, 2.91, 33.76], [-9.71, 5.53, 33.25], [-9.37, 0.25, 33.3], [-8.64, 5.45, 31.42], [-7.88, 0.16, 31.79], [-12.68, -4.37, 30.32], [-7.68, -1.72, 30.79], [-10.68, -0.07, 30.01]], "relaxed_positions_A": [[-10.37, -0.0, 8.03], [-7.77, 1.5, 7.77], [-7.78, 1.5, 9.5], [-12.05, 2.91, 10.08], [-9.45, 1.58, 10.08], [-9.6, 4.5, 10.09], [-10.37, 2.99, 10.56], [-10.37, 0.0, 12.3], [-10.37, 2.99, 12.3], [-10.37, 2.99, 14.04], [-11.14, 4.49, 14.52], [-11.28, 1.58, 14.52], [-8.69, 2.91, 14.52], [-7.78, 1.5, 15.0], [-10.37, 0.0, 16.74], [-7.78, 1.5, 16.74], [-7.78, 1.5, 18.47], [-12.05, 2.91, 18.95], [-9.46, 1.58, 18.95], [-9.6, 4.49, 18.95], [-10.37, 2.99, 19.43], [-10.37, 0.0, 21.17], [-10.37, 2.99, 21.17], [-10.37, 2.99, 22.91], [-11.14, 4.49, 23.39], [-11.28, 1.58, 23.39], [-8.69, 2.91, 23.39], [-7.78, 1.5, 23.88], [-10.38, -0.02, 25.58], [-7.76, 1.48, 25.63], [-7.79, 1.4, 27.38], [-12.08, 2.83, 28.08], [-9.49, 1.58, 27.8], [-9.78, 4.51, 27.68], [-10.4, 2.99, 27.97], [-5.19, -0.0, 8.03], [-2.58, 1.5, 7.77], [-2.59, 1.5, 9.5], [-6.87, 2.91, 10.08], [-4.27, 1.58, 10.08], [-4.42, 4.5, 10.09], [-5.18, 2.99, 10.56], [-5.18, 0.0, 12.3], [-5.18, 2.99, 12.3], [-5.18, 2.99, 14.04], [-5.95, 4.49, 14.52], [-6.09, 1.58, 14.52], [-3.5, 2.91, 14.52], [-2.59, 1.5, 15.0], [-5.18, 0.0, 16.74], [-2.59, 1.5, 16.74], [-2.59, 1.5, 18.47], [-6.86, 2.91, 18.95], [-4.27, 1.58, 18.95], [-4.41, 4.49, 18.95], [-5.18, 2.99, 19.43], [-5.18, 0.0, 21.17], [-5.18, 2.99, 21.17], [-5.18, 2.99, 22.91], [-5.95, 4.49, 23.39], [-6.09, 1.58, 23.39], [-3.5, 2.91, 23.39], [-2.6, 1.47, 23.88], [-5.22, -0.08, 25.55], [-2.57, 1.12, 25.6], [-2.62, 1.33, 27.34], [-6.91, 2.84, 27.85], [-4.33, 1.52, 27.65], [-4.49, 4.41, 27.59], [-5.24, 2.92, 27.76], [-7.78, 4.49, 8.03], [-5.18, 5.98, 7.77], [-5.18, 5.99, 9.5], [-9.46, -1.58, 10.08], [-6.86, 6.07, 10.08], [-7.01, 0.01, 10.09], [-7.78, -1.5, 10.56], [-7.78, 4.49, 12.3], [-7.77, -1.5, 12.3], [-7.78, -1.5, 14.04], [-8.54, 0.0, 14.52], [-8.69, -2.91, 14.52], [-6.09, -1.58, 14.52], [-5.18, 5.99, 15.0], [-7.78, 4.49, 16.74], [-5.18, 5.99, 16.74], [-5.18, 5.99, 18.47], [-9.46, -1.58, 18.95], [-6.86, 6.07, 18.95], [-7.01, 0.0, 18.95], [-7.78, -1.5, 19.43], [-7.78, 4.49, 21.17], [-7.78, -1.5, 21.17], [-7.78, -1.5, 22.91], [-8.54, 0.0, 23.39], [-8.69, -2.91, 23.39], [-6.09, -1.58, 23.39], [-5.18, 5.99, 23.86], [-7.85, 4.54, 25.68], [-5.1, 6.14, 25.6], [-5.2, 6.0, 27.34], [-9.4, -1.59, 27.75], [-6.88, 6.04, 27.72], [-7.03, -0.07, 27.86], [-7.76, -1.57, 28.33], [-0.0, -0.0, 8.03], [-10.36, -2.99, 7.77], [-10.37, -2.99, 9.5], [-1.69, 2.91, 10.08], [-12.04, -2.91, 10.08], [-12.19, 0.01, 10.09], [-0.0, 2.99, 10.56], [-0.0, 0.0, 12.3], [-12.96, -1.5, 12.3], [-12.96, -1.5, 14.04], [-0.77, 4.49, 14.52], [-0.91, 1.58, 14.52], [-11.28, -1.58, 14.52], [-10.37, -2.99, 15.0], [0.0, 0.0, 16.74], [-10.37, -2.99, 16.74], [-10.37, -2.99, 18.47], [-1.68, 2.91, 18.95], [-12.05, -2.91, 18.95], [-12.19, 0.0, 18.95], [-12.96, -1.5, 19.43], [0.0, 0.0, 21.17], [-12.96, -1.5, 21.17], [-12.96, -1.5, 22.91], [-0.77, 4.49, 23.39], [-0.91, 1.58, 23.39], [-11.28, -1.58, 23.39], [-10.38, -2.99, 23.89], [-0.03, 0.01, 25.54], [-10.58, -2.92, 25.63], [-10.49, -2.89, 27.4], [-1.73, 2.8, 27.49], [-12.06, -2.68, 28.15], [-12.33, -0.0, 27.59], [-0.24, 3.14, 28.22], [-2.6, 4.49, 8.03], [-12.95, 1.5, 7.77], [0.0, 5.99, 9.5], [-4.28, 7.4, 10.08], [-1.68, 6.07, 10.08], [-1.82, 0.01, 10.09], [-2.59, 7.48, 10.56], [-2.59, 4.49, 12.3], [-2.59, 7.48, 12.3], [-2.59, 7.48, 14.04], [-3.36, 0.0, 14.52], [-3.5, 6.07, 14.52], [-0.91, 7.4, 14.52], [0.0, 5.99, 15.0], [-2.59, 4.49, 16.74], [0.0, 5.99, 16.74], [0.0, 5.99, 18.47], [-4.27, 7.4, 18.95], [-1.68, 6.07, 18.95], [-1.82, 0.0, 18.95], [-2.59, 7.48, 19.43], [-2.59, 4.49, 21.17], [-2.59, 7.48, 21.17], [-2.59, 7.48, 22.91], [-3.36, 0.0, 23.39], [-3.5, 6.07, 23.39], [-0.91, 7.4, 23.39], [-12.94, 1.51, 23.86], [-2.6, 4.5, 25.57], [-12.67, 1.75, 25.56], [-0.01, 6.05, 27.26], [-4.27, 7.18, 28.19], [-1.72, 6.21, 27.36], [-2.02, -0.05, 28.24], [-2.56, 7.29, 28.39], [-2.36, 6.1, 52.69], [-5.94, 6.13, 52.5], [-2.63, 1.76, 52.2], [-5.3, 4.29, 51.65], [-5.22, -0.99, 51.72], [-3.9, 4.3, 50.02], [-3.89, -0.96, 50.02], [-0.1, 8.33, 49.32], [-3.19, 6.16, 49.19], [-0.33, 3.91, 49.01], [-3.82, 3.65, 46.45], [-0.94, 1.38, 46.32], [-4.08, -0.84, 46.19], [-0.29, 8.47, 45.55], [-0.25, 3.21, 45.44], [-5.42, 1.7, 43.88], [-5.38, 5.43, 43.77], [-1.59, 5.75, 43.13], [-4.72, 3.53, 43.0], [-1.85, 1.26, 42.87], [-5.25, 1.04, 40.26], [-2.37, 7.74, 40.14], [-5.51, 5.53, 40.0], [-1.71, 5.85, 39.36], [-1.68, 0.6, 39.25], [-0.37, 5.82, 37.69], [-0.33, 0.57, 37.58], [-3.01, 3.13, 36.95], [-6.15, 0.92, 36.82], [-3.28, 7.63, 36.68], [-0.0, 5.23, 33.77], [-3.56, 5.33, 33.69], [-0.41, 0.87, 34.04], [-3.13, 3.26, 33.36], [-2.72, 6.85, 32.4], [-2.31, 2.64, 31.48], [-1.76, 6.2, 30.56], [-4.76, 0.24, 30.29], [-1.09, 4.11, 30.49], [-5.06, 4.86, 30.6], [-8.84, -0.64, 52.69], [-12.42, -0.6, 52.5], [-9.11, 4.01, 52.2], [-11.77, -2.45, 51.65], [-11.7, 1.26, 51.72], [-10.38, -2.44, 50.02], [-10.37, 1.28, 50.02], [-6.58, 1.6, 49.32], [-9.67, -0.58, 49.19], [-6.8, 6.15, 49.01], [-10.3, -3.08, 46.45], [-7.42, 3.62, 46.32], [-10.56, 1.4, 46.19], [-6.77, 1.73, 45.55], [-6.73, 5.46, 45.44], [-11.9, 3.94, 43.88], [-11.86, -1.31, 43.77], [-8.07, -0.99, 43.13], [-11.2, -3.2, 43.0], [-8.33, 3.51, 42.87], [-11.73, 3.28, 40.26], [-8.85, 1.01, 40.14], [-11.99, -1.21, 40.0], [-8.19, -0.88, 39.36], [-8.16, 2.84, 39.25], [-6.85, -0.92, 37.69], [-6.81, 2.81, 37.58], [-9.49, 5.38, 36.95], [-12.63, 3.17, 36.82], [-9.76, 0.89, 36.68], [-6.7, -1.88, 34.18], [-10.21, -1.53, 34.04], [-6.99, 2.92, 33.77], [-9.87, 5.56, 33.11], [-9.32, 0.27, 33.31], [-8.63, 5.45, 31.36], [-7.85, 0.19, 31.76], [-12.68, -4.34, 30.37], [-7.59, -1.72, 30.79], [-10.65, -0.16, 30.08]], "largest_force_eV_per_A": 0.029}, "notes_on_the_results": {"warnings": ["The joined cell has rearranged, moving an atom of Cs in Cs₂P₃ by 2.6 Å, and another search could end elsewhere."]}, "run_times": ["structure search with the learned potential PET-MAD and D3 (255 atoms): 771 s on 16 vCPUs (Intel Xeon).", "r²SCAN+rVV10 potentials and edges of a bulk crystal in our DFT code, 2 runs (10 to 14 atoms): 6 to 7 s each on 16 vCPUs (AMD EPYC).", "HSE06 band edges of a bulk crystal in our DFT code, 2 runs (10 to 14 atoms): 11 to 12 s each on 16 vCPUs (AMD EPYC, Intel Xeon).", "r²SCAN+rVV10 relaxation of a slab in our DFT code, 5 runs (80 to 255 atoms): 140 to 1,258 s each on 16 vCPUs (AMD EPYC, Intel Xeon).", "r²SCAN+rVV10 single point of a slab in our DFT code, 5 runs (80 to 255 atoms): 41 to 444 s each on 16 vCPUs (AMD EPYC, Intel Xeon)."]}